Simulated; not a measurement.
{"material": "Fm-3m Li₂Se(111) on R-3m YOF(0001)", "family": "junctions of semiconductors and insulators", "design": {"substrate": "YOF", "film": "Li2Se", "fit": 1}, "method": "One abrupt interface between two stoichiometric slabs in vacuum, at 0 K, with the film strained to the substrate. Indices are on the axes of each space group's standard setting. Each crystal was relaxed beforehand in r²SCAN+rVV10 in VASP. The learned potential PET-MAD ranked its faces and endings, and with D3 chose the arrangement, and but for magnetic metals and some other magnets set the film's thinning and inner displacements and each slab's far face, which DFT holds as they are. r²SCAN+rVV10 in our DFT code (PAW, 480 eV, dipole correction) relaxed up to 6 Å on each side of the interface, and the same atoms of each slab alone, for up to three pairs of endings. The values are those of the pair with the highest work of separation less the cost of its two cuts, which is the potential's less what the bare slabs gain in DFT. Band edges are those of the unstrained bulk crystals in HSE06, plus any spin–orbit shift from r²SCAN in VASP, lined up by the atoms' potentials in each slab's middle, and followed to the interface along any field there.", "check_against_measurements": {"summary": "The valence offsets were compared with published measurements on 103 pairs, whatever face was measured, and the conduction offsets on 40, many of them derived from measured gaps. They were 0.91 and 0.93 eV off (root mean square). Half of the valence offsets were within 0.38 eV, but 19 missed by over 1 eV, and the worst by 3.9 eV. Sorted afterwards, those with a face that is said to be made neutral by a partly filled plane, or with a warning of a field, did no better than predicting no change, and those with a gap of over 6 eV were about 1.2 eV off. The work and the dipole are unchecked. About a fifth of the library was added after this comparison: most of its magnets, ordered alloys and semimetals, every crystal of over 24 atoms, and those with Pr, Nd or a noble gas.", "properties": {"valence offset": {"bar": "missed, with a mean error in a change of 0.92 eV, against a bar of 0.35 and 1.76 for predicting no change", "least_change_taken_as_resolved": "0.95 eV"}, "conduction offset": {"bar": "missed, with a mean error in a change of 0.70 eV, against a bar of 0.35 and 1.42 for predicting no change", "least_change_taken_as_resolved": "0.95 eV"}}}, "known_limit": "Our DFT code often warns that a k-mesh, which is shifted off Γ, lacks the crystal's symmetry. For 107 bulk crystals with that warning, the HSE06 gaps were within 0.1 eV of VASP's. Its effect on the slabs is untested.", "warnings": ["Nothing tests how far the two crystals would react in time, or whether this interface could be grown. Other faces, endings or oxygen contents can give very different values."], "substrate": {"formula": "YOF", "space_group": "R-3m", "lattice_lengths_A": [3.786, 3.786, 18.832], "face": "(0001)", "cells_in_the_ending": 1, "outer_planes_before_relaxing": "F, Y at 1.0 Å, O at 1.6 Å", "on_the_relaxed_bare_face": "each element's outermost atom lies at a depth of 0.0 Å for F, 1.1 Å for Y and 1.6 Å for O", "hse06_gap_eV": 6.66, "r2scan_rvv10_gap_without_spin_orbit_coupling_eV": 5.47, "spin_orbit_coupling_included": true, "bare_ionisation_energy_eV": 7.53, "bare_electron_affinity_eV": 0.87}, "film": {"formula": "Li2Se", "space_group": "Fm-3m", "lattice_lengths_A": [5.954, 5.954, 5.954], "face": "(111)", "cells_in_the_ending": 1, "outer_planes_before_relaxing": "Li, Se at 0.9 Å, Li at 1.7 Å", "on_the_relaxed_bare_face": "each element's outermost atom lies at a depth of 0.0 Å for Li and 0.6 Å for Se", "note": "The lattice lengths are the unstrained crystal's, and the bare levels the strained film's.", "hse06_gap_eV": 3.68, "r2scan_rvv10_gap_without_spin_orbit_coupling_eV": 3.4, "spin_orbit_coupling_included": true, "bare_ionisation_energy_eV": 5.21, "bare_electron_affinity_eV": 1.53}, "fit": "3 cells of Li₂Se(111) on 4 of YOF(0001), with [11-2] along [1-210], in 49.7 Å² and 126 atoms; the film is strained by +3.8% and +3.8% in the plane and −1.4% along its normal", "values": {"valence_offset_eV": 2.85, "conduction_offset_eV": -0.13, "work_of_separation_J_per_m2": 0.32, "shortest_distance_across_A": 2.05, "interface_dipole_eV": 0.53, "alignment": "between types I and II, as the two conduction edges are nearly level"}, "standard_errors": {}, "definitions": {"valence_offset_eV": "The film's valence edge less the substrate's.", "conduction_offset_eV": "The film's conduction edge less the substrate's.", "work_of_separation_J_per_m2": "The energy to part the interface into two relaxed slabs, with the film still strained.", "shortest_distance_across_A": "The shortest distance between an atom of the substrate and one of the film.", "interface_dipole_eV": "How far joining raises the film's levels against the substrate's, from where a common vacuum level puts them."}, "search": ["the learned potential PET-MAD, with D3's dispersion, relaxed 32 placings, and has a work of separation of 0.53 J/m² for this one", "YOF ends, before relaxing and in one cell of its face, in F, Y at 1.0 Å, O at 1.6 Å", "Li₂Se ends, before relaxing and in one cell of its face, in Li, Se at 0.9 Å, Li at 1.7 Å"], "other_endings": [], "bonding": "shortest distance across 2.05 Å (Li–F, the film's atom first); contacts within 1.17 times their covalent radii and 0.7 Å of both atoms' shortest: Li–F 6.0 per nm² at 2.05 Å", "structure": {"cell_A": [[7.572, 0.0, 0.0], [-3.786, 6.558, 0.0], [0.0, 0.0, 51.2]], "symbols": "F Y O O Y F F Y O O Y F F Y O O Y F F Y O O Y F F Y O O Y F F Y O O Y F F Y O O Y F F Y O O Y F F Y O O Y F F Y O O Y F F Y O O Y F F Y O O Y F Li Se Li Li Se Li Li Se Li Li Se Li Li Se Li Li Se Li Li Se Li Li Se Li Li Se Li Li Se Li Li Se Li Li Se Li Li Se Li Li Se Li Li Se Li Li Se Li Li Se Li Li Se Li", "substrate_atoms": 72, "positions_from_the_learned_potential_A": [[1.9, 1.1, 6.72], [0.0, 2.19, 7.78], [0.0, 0.0, 8.35], [0.0, 2.19, 10.04], [5.68, 3.28, 10.6], [1.89, 1.09, 11.66], [1.89, 3.28, 13.02], [1.89, 1.09, 14.06], [0.0, 2.19, 14.62], [1.89, 1.09, 16.33], [0.0, 2.19, 16.89], [0.0, 0.0, 17.94], [0.0, 2.19, 19.34], [-1.88, 3.27, 20.34], [1.87, 1.09, 20.93], [1.89, 3.28, 22.69], [1.88, 1.06, 23.17], [0.08, 1.91, 24.38], [0.0, 4.38, 6.72], [-1.89, 5.46, 7.78], [-1.89, 3.28, 8.35], [-1.89, 5.47, 10.04], [7.57, 0.0, 10.6], [0.0, 4.37, 11.66], [-0.0, 6.56, 13.02], [0.0, 4.37, 14.06], [-1.89, 5.46, 14.62], [-0.0, 4.37, 16.33], [-1.89, 5.46, 16.89], [-1.89, 3.28, 17.94], [-1.89, 5.47, 19.34], [3.77, 6.55, 20.34], [0.01, 4.39, 20.94], [3.78, 0.05, 22.62], [-0.03, 4.39, 23.17], [-1.9, 5.46, 24.19], [5.68, 1.1, 6.72], [3.79, 2.19, 7.78], [3.79, 0.0, 8.35], [3.79, 2.19, 10.04], [1.89, 3.28, 10.6], [5.68, 1.09, 11.66], [5.68, 3.28, 13.02], [5.68, 1.09, 14.06], [3.79, 2.19, 14.62], [5.68, 1.09, 16.33], [3.79, 2.19, 16.89], [3.79, 0.0, 17.94], [3.78, 2.19, 19.33], [1.89, 3.28, 20.37], [5.68, 1.09, 20.91], [-1.85, 3.26, 22.61], [5.68, 1.1, 23.16], [3.99, 2.4, 24.38], [3.79, 4.38, 6.72], [1.89, 5.46, 7.78], [1.89, 3.28, 8.35], [1.89, 5.47, 10.04], [3.79, 0.0, 10.6], [3.79, 4.37, 11.66], [3.79, 6.56, 13.02], [3.79, 4.37, 14.06], [1.89, 5.46, 14.62], [3.79, 4.37, 16.33], [1.89, 5.46, 16.89], [1.89, 3.28, 17.94], [1.9, 5.46, 19.33], [3.78, 0.01, 20.34], [3.79, 4.35, 20.94], [3.74, 6.53, 22.62], [3.81, 4.38, 23.17], [1.61, 5.53, 24.38], [3.14, 1.11, 44.48], [0.61, 1.11, 43.9], [-1.9, 5.48, 43.04], [0.61, 1.11, 41.33], [-1.91, 5.48, 40.49], [3.14, 1.11, 39.68], [-1.91, 5.48, 37.95], [3.14, 1.11, 37.12], [0.62, 1.11, 36.29], [3.14, 1.11, 34.56], [0.62, 1.11, 33.73], [-1.91, 5.48, 32.9], [0.62, 1.11, 31.17], [-1.9, 5.48, 30.4], [3.12, 1.09, 29.5], [-1.9, 5.48, 27.75], [3.09, 1.04, 26.98], [0.46, 1.24, 26.18], [-0.65, 3.3, 44.48], [4.4, 3.29, 43.9], [5.67, 1.11, 43.04], [4.4, 3.29, 41.33], [5.66, 1.11, 40.49], [-0.64, 3.29, 39.68], [5.66, 1.11, 37.95], [-0.64, 3.29, 37.12], [4.4, 3.29, 36.29], [-0.65, 3.29, 34.56], [4.4, 3.29, 33.73], [5.67, 1.11, 32.9], [4.4, 3.29, 31.17], [5.67, 1.11, 30.36], [-0.64, 3.32, 29.5], [5.68, 1.11, 27.81], [-0.66, 3.37, 26.98], [4.38, 3.08, 26.18], [3.14, 5.48, 44.48], [0.61, 5.48, 43.9], [1.88, 3.3, 43.04], [0.61, 5.48, 41.33], [1.88, 3.29, 40.49], [3.14, 5.48, 39.68], [1.88, 3.29, 37.95], [3.14, 5.48, 37.12], [0.62, 5.48, 36.29], [3.14, 5.48, 34.56], [0.62, 5.48, 33.73], [1.88, 3.29, 32.9], [0.62, 5.48, 31.17], [1.88, 3.29, 30.37], [3.17, 5.46, 29.5], [1.89, 3.29, 27.77], [3.23, 5.45, 26.99], [0.83, 5.55, 26.17]], "relaxed_positions_A": [[1.9, 1.1, 6.72], [0.0, 2.19, 7.78], [0.0, 0.0, 8.35], [0.0, 2.19, 10.04], [5.68, 3.28, 10.6], [1.89, 1.09, 11.66], [1.89, 3.28, 13.02], [1.89, 1.09, 14.06], [0.0, 2.19, 14.62], [1.89, 1.09, 16.33], [0.0, 2.19, 16.89], [0.0, 0.0, 17.94], [0.0, 2.19, 19.3], [-1.88, 3.28, 20.34], [1.87, 1.1, 20.92], [1.89, 3.28, 22.66], [1.89, 1.07, 23.17], [0.08, 1.92, 24.31], [0.0, 4.38, 6.72], [-1.89, 5.46, 7.78], [-1.89, 3.28, 8.35], [-1.89, 5.47, 10.04], [7.57, 0.0, 10.6], [0.0, 4.37, 11.66], [0.0, 6.56, 13.02], [0.0, 4.37, 14.06], [-1.89, 5.46, 14.62], [0.0, 4.37, 16.33], [-1.89, 5.46, 16.89], [-1.89, 3.28, 17.94], [-1.89, 5.46, 19.3], [3.77, 6.55, 20.34], [0.01, 4.39, 20.92], [3.78, 0.05, 22.59], [-0.02, 4.39, 23.17], [-1.89, 5.46, 24.12], [5.68, 1.1, 6.72], [3.79, 2.19, 7.78], [3.79, 0.0, 8.35], [3.79, 2.19, 10.04], [1.89, 3.28, 10.6], [5.68, 1.09, 11.66], [5.68, 3.28, 13.02], [5.68, 1.09, 14.06], [3.79, 2.19, 14.62], [5.68, 1.09, 16.33], [3.79, 2.19, 16.89], [3.79, 0.0, 17.94], [3.78, 2.19, 19.3], [1.89, 3.28, 20.37], [5.68, 1.09, 20.9], [-1.85, 3.26, 22.59], [5.68, 1.09, 23.17], [3.98, 2.39, 24.31], [3.79, 4.38, 6.72], [1.89, 5.46, 7.78], [1.89, 3.28, 8.35], [1.89, 5.47, 10.04], [3.79, 0.0, 10.6], [3.79, 4.37, 11.66], [3.79, 6.56, 13.02], [3.79, 4.37, 14.06], [1.89, 5.46, 14.62], [3.79, 4.37, 16.33], [1.89, 5.46, 16.89], [1.89, 3.28, 17.94], [1.9, 5.46, 19.3], [3.78, 0.01, 20.34], [3.79, 4.35, 20.92], [3.74, 6.53, 22.59], [3.81, 4.38, 23.17], [1.62, 5.53, 24.31], [3.15, 1.11, 44.48], [0.62, 1.1, 43.89], [-1.9, 5.48, 43.03], [0.62, 1.1, 41.33], [-1.9, 5.47, 40.49], [3.15, 1.1, 39.68], [-1.9, 5.48, 37.94], [3.15, 1.1, 37.12], [0.63, 1.1, 36.29], [3.15, 1.1, 34.55], [0.63, 1.1, 33.73], [-1.9, 5.47, 32.9], [0.62, 1.1, 31.16], [-1.9, 5.47, 30.35], [3.12, 1.08, 29.49], [-1.9, 5.47, 27.75], [3.08, 1.03, 26.91], [0.48, 1.23, 26.2], [-0.64, 3.29, 44.48], [4.41, 3.29, 43.89], [5.67, 1.11, 43.03], [4.41, 3.29, 41.33], [5.67, 1.1, 40.49], [-0.64, 3.29, 39.68], [5.67, 1.1, 37.94], [-0.64, 3.29, 37.12], [4.41, 3.29, 36.29], [-0.64, 3.29, 34.55], [4.41, 3.29, 33.73], [5.67, 1.1, 32.9], [4.41, 3.29, 31.16], [5.67, 1.1, 30.33], [-0.64, 3.32, 29.49], [5.68, 1.1, 27.81], [-0.66, 3.38, 26.91], [4.37, 3.09, 26.2], [3.15, 5.48, 44.48], [0.62, 5.47, 43.89], [1.89, 3.29, 43.03], [0.62, 5.47, 41.33], [1.88, 3.29, 40.49], [3.15, 5.47, 39.68], [1.89, 3.29, 37.94], [3.15, 5.47, 37.12], [0.63, 5.47, 36.29], [3.15, 5.48, 34.55], [0.63, 5.47, 33.73], [1.89, 3.29, 32.9], [0.62, 5.48, 31.16], [1.89, 3.29, 30.33], [3.18, 5.46, 29.49], [1.89, 3.29, 27.77], [3.24, 5.45, 26.91], [0.82, 5.53, 26.2]], "largest_force_eV_per_A": 0.018}, "run_times": ["structure search with the learned potential PET-MAD and D3 (126 atoms): 181 s on 16 vCPUs (AMD EPYC).", "r²SCAN+rVV10 potentials and edges of a bulk crystal in our DFT code, 2 runs (3 to 6 atoms): 9 to 11 s each on 16 vCPUs (AMD EPYC).", "HSE06 band edges of a bulk crystal in our DFT code, 2 runs (3 to 6 atoms): 5 to 9 s each on 16 vCPUs (AMD EPYC).", "r²SCAN+rVV10 relaxation of a slab in our DFT code, 3 runs (54 to 126 atoms): 38 to 705 s each on 16 vCPUs (AMD EPYC, Intel Xeon).", "r²SCAN+rVV10 single point of a slab in our DFT code, 3 runs (54 to 126 atoms): 22 to 269 s each on 16 vCPUs (AMD EPYC, Intel Xeon)."]}